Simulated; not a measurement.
{"formula": "Y2Pd3AgSn4", "space_group": "P-4m2", "property": "orbital make-up of the electronic states", "method": {"name": "r²SCAN, with Löwdin's projections of the states", "program": "our DFT code", "known_error": "In our tests on 61 crystals, our DFT code and VASP agreed within 0.05 eV on a centre and 1 point on a share nine times in ten, but another choice of orbitals often changes a share by 10 to 60% of itself, and typically moves a centre by 0.1 eV, or by 0.3 for an early metal's d and 0.7 for a metal's p."}, "notes": ["Our DFT code projects the states on free atoms' orbitals, made orthogonal by Löwdin's method, and our own script averages over energy, so counts and shares are approximate.", "A shell's centre is the mean energy of the middle 80% of its filled states, over all its element's atoms, and its marks are the means around their 10% and 90% points. Its count includes its share of the bonds, so a formally empty shell has one too.", "Energies are from the Fermi level, and states are counted down to −12 eV, or −17 for Y 4d, Sn 5s and Sn 5p. A shell may have gaps between its marks, so its centre is a mean and needn't be a level. Weight in a distant band can pull a mark far out, and the centre too.", "Densities of states are of both spins, and are converged to about 5%, except beside narrow peaks and in dips. Those at the Fermi level are averaged over about 0.1 eV, so beside a steep edge they take in its tail.", "The rest of the states lies in shells that aren't named, such as most elements' outer s, or in no orbital, as between the atoms. Most metals' empty p shells aren't projected on, so their neighbours' counts and shares take in part of that weight.", "The d shell of Y is wide enough to take in part of the neighbours' states, so its weight in the filled states and at the Fermi level can be too high.", "These states are calculated without spin–orbit coupling, which would split Sn 5p."], "values": {"filled_shells": {"Y 4d": {"electrons_per_atom": 2.0, "centre_eV": -2.04, "lower_mark_eV": -6.5, "upper_mark_eV": -0.3}, "Pd 4d": {"electrons_per_atom": 9.3, "centre_eV": -3.48, "lower_mark_eV": -4.9, "upper_mark_eV": -1.9}, "Ag 4d": {"electrons_per_atom": 9.7, "centre_eV": -5.35, "lower_mark_eV": -5.9, "upper_mark_eV": -3.9}, "Sn 5s": {"electrons_per_atom": 1.4, "centre_eV": -7.91, "lower_mark_eV": -9.9, "upper_mark_eV": -2.7}, "Sn 5p": {"electrons_per_atom": 2.9, "centre_eV": -3.12, "lower_mark_eV": -6.3, "upper_mark_eV": -0.6}}, "states_at_the_fermi_level_per_eV_per_atom": 0.41, "mean_states_per_eV_per_atom_in_ranges_from_the_fermi_level": {"−1.5 to 0 eV": 0.55, "−0.3 to 0 eV": 0.46, "0 to 0.3 eV": 0.37, "0 to 1.5 eV": 0.33}, "shares_at_the_fermi_level_percent": {"Sn 5p": 37, "Y 4d": 32, "Pd 4d": 16, "Sn 5s": 6, "Ag 4d": 2, "the rest": 7}, "states_at_the_fermi_level_per_eV_per_atom_of_its_element": {"Y 4d": 0.66, "Pd 4d": 0.22, "Ag 4d": 0.079, "Sn 5s": 0.057, "Sn 5p": 0.38}}, "structure": {"cell": {"a": 4.388, "c": 11.357}, "sites": [["Y", "2g", 0, 0.5, 0.2435], ["Pd", "1a", 0, 0, 0], ["Pd", "2g", 0, 0.5, 0.6352], ["Ag", "1b", 0.5, 0.5, 0], ["Sn", "1c", 0.5, 0.5, 0.5], ["Sn", "1d", 0, 0, 0.5], ["Sn", "2g", 0, 0.5, 0.8612]], "relaxed_in": "r²SCAN", "starting_structure": "a guess, made by putting other elements into a known structure and scaling its cell"}, "ground_state": {"method": "r²SCAN", "program": "our DFT code", "energy_above_hull_meV_per_atom": 60, "magnetic_order": "none"}, "notes_on_the_results": {"notes": ["Within 1.5 eV of the Fermi level the density of states, per eV and atom and averaged over about 0.1 eV, is highest (0.69) at −1.15 eV. Within 1.5 eV of the Fermi level it is lowest (0.16) at +1.45 eV."]}, "run_times": {"this_property": ["Our DFT code, r²SCAN single point with density of states (10 atoms, 192 k-points, 1,350-point k-mesh for the density of states): 34 s on 16 vCPUs (AMD EPYC)."]}}